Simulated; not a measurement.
{"series": "Co clusters on Si(100)-(2×1), with one Cl on each dimer atom", "what_changes": "the number of atoms", "about": "These values are gathered from the members' own records, and the series may have further members that aren't given here. A pair of members is compared in the methods that have both. The methods disagree on it if two put it in opposite orders, each by more than any stated margin, and it's otherwise too close to tell if one is within that margin. Signs are counted likewise. A percentage is null where the mean size is within the margin. Agreement between methods doesn't show that they're right.", "quantities": [{"quantity": "energy per atom over the bulk metal, in eV", "methods_and_checks": ["Slab DFT in our DFT code, on the lowest flat and heaped clusters that a search with learned potentials and DFT found. Each semilocal method relaxed those, and any hybrid's or VASP's values are single points. A positive binding is a gain. One that breaks or much stretches a bond of the slab counts as reacted, and is used only where no other was found, or where most clusters react. A cluster is heaped if an atom sits on top of others, or stands over 1.2 Å above one and clearly further from the slab, so an upright one counts. Any other is called flat, and can be tilted, puckered or even three-dimensional. Either may be a saddle. This method missed our own marks against measurements. In r²SCAN+rVV10, dimers' binding on metals had a median error of 47% (0.09 eV; always guessing the measured median gives 34%), too strong in 6 of 14, with the right sign in 10 of 11 changes over 0.1 eV. Lone atoms' binding, nearly all on metals, had a median error of 26% (0.53 eV; always guessing the measured median gives 15%), too strong in 21 of 26, with the right sign in 48 of 62 changes over 0.1 eV. Whether the flat cluster of six is the lower gave the observed wetting in 50 of 59 pairs, and wrongly said 'wets' in 9 and 'does not wet' in 0, while guessing that metals alone are wetted gets 50. No nitride, silica or passivated face was among these. The search can miss a form's lowest cluster, and the slab, its mesh or a sheet's cell can be too small. A search of twice the effort from another seed, on 25 random pairs whose surface mostly stays intact, ended over 0.1 eV lower for 8 of 129 structures and as much higher for 1 (by at most 1.2 eV, or 11% of that one's binding against free atoms). It found 6 forms that the first hadn't, and missed 3. With a denser mesh (and a metal one layer thicker) or a wider sheet, the binding per atom of 12 clusters of four against free atoms moved by at most 0.09 eV (2%). Heaped less flat moved by at most 0.11 eV (10% of its mean size), but for one case whose new search missed the lowest heap, by 2.0 eV."], "members": [{"member": "2 atoms", "note": "The cluster that the energies use lies wholly beneath the slab's top layer, so they say nothing of how the metal binds to this surface or wets it. In HSE06+D3(BJ) a structure is from another search. The surface reacts, and a lower structure may well have been missed.", "r²SCAN+rVV10": 1.11, "PBEsol": 0.68, "rev-vdW-DF2": 1.01}, {"member": "3 atoms", "note": "The cluster that the energies use lies wholly beneath the slab's top layer, so they say nothing of how the metal binds to this surface or wets it. In HSE06+D3(BJ) a structure is from another search. The surface reacts, and a lower structure may well have been missed.", "r²SCAN+rVV10": 0.9, "PBEsol": 0.39, "rev-vdW-DF2": 0.74}], "agreement": {"margin": 0.04, "all methods": {"on_each_member's_sign": {"agree": 2, "disagree": 0}, "on_each_pair's_order": {"agree": 1, "disagree": 0}}, "PBEsol against r²SCAN+rVV10": {"on_each_member's_sign": {"agree": 2, "disagree": 0}, "on_each_pair's_order": {"agree": 1, "disagree": 0}, "mean_difference": -0.47, "mean_absolute_difference_as_percent_of_the_mean_size": 46.8, "mean_absolute_difference_in_changes_between_members_as_percent_of_their_mean_size": 38.1}, "rev-vdW-DF2 against r²SCAN+rVV10": {"on_each_member's_sign": {"agree": 2, "disagree": 0}, "on_each_pair's_order": {"agree": 1, "disagree": 0}, "mean_difference": -0.13, "mean_absolute_difference_as_percent_of_the_mean_size": 12.9, "mean_absolute_difference_in_changes_between_members_as_percent_of_their_mean_size": 28.6}}}]}